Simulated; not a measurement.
{"formula": "MgPdIn5", "space_group": "P4/mmm", "property": "Bader charges", "method": {"name": "r²SCAN, with Bader's analysis of the density", "program": "our DFT code", "known_error": "In our tests on over 100 crystals, our DFT code's and VASP's mean charges of an element differed by 0.01 e in the median, and by about 0.3 e at most, in perchlorates, where our DFT code's match a calculation with all the electrons."}, "notes": ["Sites are numbered by element in the order of the structure's list, and are given only where an element's atoms differ by 0.05 e or more.", "A Bader charge is not an oxidation state: in a salt it's usually smaller, and in an alloy it also counts how the atoms share the space.", "Our own script averages the atoms' charges, and gives any maximum of the density on a bond between two like atoms of a non-metal or metalloid to those atoms.", "Electrons between the atoms, as in an electride, count as an atom's unless the density has a maximum there."], "structure": {"cell": {"a": 4.648, "c": 7.5}, "sites": [["Mg", "1a", 0, 0, 0], ["Pd", "1b", 0, 0, 0.5], ["In", "1c", 0.5, 0.5, 0], ["In", "4i", 0, 0.5, 0.2914]], "relaxed_in": "r²SCAN", "starting_structure": "a guess, made by putting other elements into a known structure and scaling its cell"}, "values": {"mean_charges_e": {"Mg": 1.49, "Pd": -0.82, "In": -0.13}, "charges_of_unlike_sites_e": {"In1": -0.5, "In2": -0.04}, "mean_basin_volumes_Å3": {"Mg": 8.0, "Pd": 21.7, "In": 26.5}}, "ground_state": {"method": "r²SCAN", "program": "our DFT code", "energy_above_hull_meV_per_atom": 57, "magnetic_order": "none"}, "run_times": {"this_property": ["Our DFT code, r²SCAN single point with Bader charges (7 atoms, 576 k-points): 21 s on 4 vCPUs (AMD EPYC)."]}}